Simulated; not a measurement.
{"formula": "La2Rh3IrSi4", "space_group": "P-4m2", "property": "orbital make-up of the electronic states", "method": {"name": "r²SCAN, with Löwdin's projections of the states", "program": "our DFT code", "known_error": "In our tests on 61 crystals, our DFT code and VASP agreed within 0.05 eV on a centre and 1 point on a share nine times in ten, but another choice of orbitals often changes a share by 10 to 60% of itself, and typically moves a centre by 0.1 eV, or by 0.3 for an early metal's d and 0.7 for a metal's p."}, "notes": ["Our DFT code projects the states on free atoms' orbitals, made orthogonal by Löwdin's method, and our own script averages over energy, so counts and shares are approximate.", "A shell's centre is the mean energy of the middle 80% of its filled states, over all its element's atoms, and its marks are the means around their 10% and 90% points. Its count includes its share of the bonds, so a formally empty shell has one too.", "Energies are from the Fermi level, and states are counted down to −12 eV, or −17 for La 5d and Si 3p. A shell may have gaps between its marks, so its centre is a mean and needn't be a level. Weight in a distant band can pull a mark far out, and the centre too.", "Densities of states are of both spins, and are converged to about 5%, except beside narrow peaks and in dips. Those at the Fermi level are averaged over about 0.1 eV, so beside a steep edge they take in its tail.", "The rest of the states lies in shells that aren't named, such as most elements' outer s, or in no orbital, as between the atoms. Most metals' empty p shells aren't projected on, so their neighbours' counts and shares take in part of that weight.", "The d shell of La is wide enough to take in part of the neighbours' states, so its weight in the filled states and at the Fermi level can be too high.", "The f shell of La is empty in the free atom, so its count is mixed in from other states, and its weight in the filled states and at the Fermi level depends much on the projection.", "These states are calculated without spin–orbit coupling, which would split Ir 5d."], "structure": {"cell": {"a": 4.122, "c": 10.381}, "sites": [["La", "2g", 0, 0.5, 0.2502], ["Rh", "1a", 0, 0, 0], ["Rh", "1b", 0.5, 0.5, 0], ["Rh", "1c", 0.5, 0.5, 0.5], ["Ir", "1d", 0, 0, 0.5], ["Si", "2g", 0, 0.5, 0.62], ["Si", "2g", 0, 0.5, 0.8807]], "relaxed_in": "r²SCAN", "starting_structure": "a guess, made by putting other elements into another crystal's structure, and relaxing or resizing it with learned potentials"}, "values": {"filled_shells": {"La 5d": {"electrons_per_atom": 2.2, "centre_eV": -3.04, "lower_mark_eV": -8.1, "upper_mark_eV": -0.4}, "La 4f": {"electrons_per_atom": 0.2, "centre_eV": -2.37, "lower_mark_eV": -5.8, "upper_mark_eV": -0.3}, "Rh 4d": {"electrons_per_atom": 8.3, "centre_eV": -3.47, "lower_mark_eV": -5.7, "upper_mark_eV": -1.8}, "Ir 5d": {"electrons_per_atom": 8.0, "centre_eV": -3.73, "lower_mark_eV": -6.1, "upper_mark_eV": -1.8}, "Si 3p": {"electrons_per_atom": 2.7, "centre_eV": -3.91, "lower_mark_eV": -6.6, "upper_mark_eV": -1.1}}, "states_at_the_fermi_level_per_eV_per_atom": 0.47, "mean_states_per_eV_per_atom_in_ranges_from_the_fermi_level": {"−1.5 to 0 eV": 0.41, "−0.3 to 0 eV": 0.33, "0 to 0.3 eV": 0.53, "0 to 1.5 eV": 0.55}, "shares_at_the_fermi_level_percent": {"La 5d": 31, "Rh 4d": 26, "Si 3p": 22, "Ir 5d": 7, "La 4f": 4, "the rest": 11}, "states_at_the_fermi_level_per_eV_per_atom_of_its_element": {"La 5d": 0.74, "La 4f": 0.088, "Rh 4d": 0.41, "Ir 5d": 0.32, "Si 3p": 0.26}}, "ground_state": {"method": "r²SCAN", "program": "our DFT code", "energy_above_hull_meV_per_atom": 0, "magnetic_order": "none"}, "notes_on_the_results": {"notes": ["Within 1.5 eV of the Fermi level the density of states, per eV and atom and averaged over about 0.1 eV, is highest (0.87) at +0.55 eV. It stays above half of that from −0.03 to +1.13 eV. Within 1.5 eV of the Fermi level it is lowest (0.27) at the upper end of that range."]}, "run_times": {"this_property": ["Our DFT code, r²SCAN single point with density of states (10 atoms, 324 k-points, 1,792-point k-mesh for the density of states): 34 s on 16 vCPUs (AMD EPYC)."]}}